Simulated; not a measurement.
{"formula": "MnTa2Se5", "space_group": "Cmcm", "property": "orbital make-up of the electronic states", "method": {"name": "r²SCAN+rVV10, with Löwdin's projections of the states", "program": "our DFT code", "known_error": "In our tests on 61 crystals, our DFT code and VASP agreed within 0.05 eV on a centre and 1 point on a share nine times in ten, but another choice of orbitals often changes a share by 10 to 60% of itself, and typically moves a centre by 0.1 eV, or by 0.3 for an early metal's d and 0.7 for a metal's p."}, "notes": ["Our DFT code projects the states on free atoms' orbitals, made orthogonal by Löwdin's method, and our own script averages over energy, so counts and shares are approximate.", "A shell's centre is the mean energy of the middle 80% of its filled states, over all its element's atoms, and its marks are the means around their 10% and 90% points. Its count includes its share of the bonds, so a formally empty shell has one too.", "Energies are from the Fermi level, and states are counted down to −12 eV, or −17 for Ta 5d and Se 4p. A shell may have gaps between its marks, so its centre is a mean and needn't be a level. Weight in a distant band can pull a mark far out, and the centre too.", "Densities of states are of both spins, and are converged to about 5%, except beside narrow peaks and in dips. Those at the Fermi level are averaged over about 0.1 eV, so beside a steep edge they take in its tail.", "The rest of the states lies in shells that aren't named, such as most elements' outer s, or in no orbital, as between the atoms. Most metals' empty p shells aren't projected on, so their neighbours' counts and shares take in part of that weight.", "These states are calculated without spin–orbit coupling, which would split Se 4p and Ta 5d.", "The remaining notes are on the crystal's structure and ground state.", "Without a U, r²SCAN+rVV10 can turn an insulating sulfide or selenide with moments into a metal, as r²SCAN did GaV₄S₈ in our tests, though most such metals had no gap in HSE06 either.", "r²SCAN+rVV10 can give a metal moments that are too large, or that the real one lacks, and can choose the wrong order."], "structure": {"cell": {"a": 3.566, "b": 13.36, "c": 15.554}, "sites": [["Mn", "4c", 0, 0.1763, 0.25], ["Ta", "8f", 0, 0.2835, 0.5894], ["Se", "4c", 0, 0.8015, 0.25], ["Se", "8f", 0, 0.0784, 0.1219], ["Se", "8f", 0, 0.3549, 0.0629]], "relaxed_in": "r²SCAN+rVV10", "starting_structure": "a guess, made by putting other elements into another crystal's structure, and relaxing or resizing it with learned potentials"}, "values": {"filled_shells": {"Mn 3d": {"electrons_per_atom": 5.5, "centre_eV": -3.04, "lower_mark_eV": -4.8, "upper_mark_eV": -1.0}, "Ta 5d": {"electrons_per_atom": 3.9, "centre_eV": null, "lower_mark_eV": null, "upper_mark_eV": -0.5}, "Se 4p": {"electrons_per_atom": 4.4, "centre_eV": -3.65, "lower_mark_eV": -5.7, "upper_mark_eV": -1.5}}, "states_at_the_fermi_level_per_eV_per_atom": 0.26, "mean_states_per_eV_per_atom_in_ranges_from_the_fermi_level": {"−1.5 to 0 eV": 0.42, "−0.3 to 0 eV": 0.31, "0 to 0.3 eV": 0.22, "0 to 1.5 eV": 0.48}, "shares_at_the_fermi_level_percent": {"Ta 5d": 58, "Se 4p": 25, "Mn 3d": 12, "the rest": 5}, "states_at_the_fermi_level_per_eV_per_atom_of_its_element": {"Mn 3d": 0.24, "Ta 5d": 0.61, "Se 4p": 0.11}}, "ground_state": {"method": "r²SCAN+rVV10", "program": "our DFT code", "energy_above_hull_meV_per_atom": 117, "magnetic_order": "ferrimagnetic"}, "notes_on_the_results": {"notes": ["Part of Ta 5d lies far down, among the s bands, which pull its lower mark down to −9.0 eV, and can pull its centre too, which comes out at −3.45 eV, so neither is given as a value.", "Within 1.5 eV of the Fermi level the density of states, per eV and atom and averaged over about 0.1 eV, is highest (0.64) at +0.65 eV. Within 1.5 eV of the Fermi level it is lowest (0.20) at +0.10 eV."]}, "run_times": {"this_property": ["Our DFT code, r²SCAN+rVV10 single point with density of states (16 atoms, 300 k-points, 1,805-point k-mesh for the density of states, spin-polarised): 2.9 min on 16 vCPUs (AMD EPYC)."]}}